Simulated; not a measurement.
{"formula": "MoRh2Pt6", "space_group": "P4_2/mnm", "property": "plasma frequency and Fermi velocity", "method": {"name": "r²SCAN", "program": "The DFT code and BoltzTraP2 26.3.1", "known_error": "In our tests on 28 metals, its plasma frequencies missed the measured ones by 13% in the median and were mostly too high, most of all in the magnets Fe and FeSn, at 1.7 and 2.6 times the measured."}, "notes": ["BoltzTraP2 interpolated the bands from 3456 irreducible k-points. The sums over the Fermi surface are at 300 K, without spin–orbit coupling. The plasma frequency is Drude's, unscreened. All electrons are taken to have one mean free path λ, which isn't calculated. Correlations that make electrons heavier are left out."], "values": {"plasma_frequency_eV": 4.59, "rms_fermi_velocity_1e5_m_per_s": 3.43, "resistivity_times_mean_free_path_1e-16_ohm_m2": 9.21, "lowest_plasma_frequency_eV": 4.34, "highest_plasma_frequency_eV": 4.72, "resistivity_times_mean_free_path_along_best_axis_1e-16_ohm_m2": 8.75, "resistivity_times_mean_free_path_along_worst_axis_1e-16_ohm_m2": 10.3}, "structure": {"cell": {"a": 8.311, "c": 3.88}, "sites": [["Mo", "2a", 0, 0, 0], ["Rh", "4f", 0.3407, 0.3407, 0], ["Pt", "4g", 0.3383, 0.6617, 0], ["Pt", "8i", -0.0002, 0.328, 0]], "relaxed_in": "r²SCAN", "starting_structure": "a guess, made by putting other elements into another crystal's structure, and relaxing or resizing it with learned potentials"}, "ground_state": {"method": "r²SCAN", "program": "dft", "energy_above_hull_meV_per_atom": 0, "magnetic_order": "none"}, "notes_on_the_results": {"notes": ["The plasma frequency is 4.72 eV in the ab plane and 4.34 along c, with a root mean square of 4.59. On their own k-mesh, these sums have 1.02 states per eV and atom at the Fermi level.", "The resistivity times λ is 8.75 × 10⁻¹⁶ Ω m² in the ab plane and 10.3 along c, with a harmonic mean of 9.21."]}, "run_times": {"this_property": ["r²SCAN single point with band energies, 18 runs (18 atoms, 160 k-points): from 18 s (bands at 96 k-points) to 2.2 min (bands at 320 k-points) on 16 vCPUs, summing to 16 min.", "BoltzTraP2, band interpolation and Boltzmann transport, 5 runs (18 atoms, 13 bands): from 4 s (96 irreducible k-points) to 18 s (1,326 irreducible k-points) on 4 vCPUs (AMD EPYC), summing to 40 s.", "BoltzTraP2, band interpolation and Boltzmann transport (18 atoms, 13 bands, 3,456 irreducible k-points): 69 s on 32 vCPUs (AMD EPYC).", "Together these used 5.1 vCPU-hours."]}}